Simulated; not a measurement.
{"material": "P6/mmm NbAu₂(10-10) on I4₁/amd TbPO₄(100)", "family": "metals on semiconductors and insulators", "design": {"substrate": "TbPO4", "film": "NbAu2", "fit": 1}, "method": "One abrupt interface between two stoichiometric slabs in vacuum, at 0 K, with the film strained to the substrate. Indices are on the axes of each space group's standard setting. Each crystal was relaxed beforehand in r²SCAN+rVV10 in VASP. The learned potential PET-MAD ranked its faces and endings, and with D3 chose the arrangement, and but for magnetic metals and some other magnets set the film's thinning and inner displacements and each slab's far face, which DFT holds as they are. r²SCAN+rVV10 in our DFT code (PAW, 480 eV, dipole correction) relaxed up to 6 Å on each side of the interface, and the same atoms of each slab alone, for up to three pairs of endings. The values are those of the pair with the highest work of separation less the cost of its two cuts, which is the potential's less what the bare slabs gain in DFT. Band edges are those of the unstrained bulk crystals in HSE06, plus any spin–orbit shift from r²SCAN in VASP, lined up by the atoms' potentials in each slab's middle, and followed to the interface along any field there.", "check_against_measurements": {"summary": "The barriers were compared with published measurements on 249 pairs, whatever face was measured and with a pair's two barriers related by its measured gap, and were 0.45 eV off for electrons and 0.53 for holes (root mean square), with the largest misses on wide gaps. Their differences between two substrates under one metal beat predicting none, though for electrons only narrowly without the gaps of over 5 eV, but those between two metals on one substrate didn't: they were 0.44 eV off against 0.38, though 70% of those measured at 0.2 eV or more had the right sign. The works were compared with those of 62 pairs, mostly from liquid drops on ceramics or glass and then raised by 28% (the median by which the solid metals' calculated surface energies exceed their liquids' measured surface tensions), and were 0.76 J/m² too high on average, most of all on nitrides, SiC and diamond, and their differences were worse than predicting none (1.04 against 0.54 J/m²). The dipole is unchecked. Where two metals' barriers were calculated to differ by 0.65 eV or more, the measured difference was typically a third of that, so a ranking of metals is the calculation's, and may not hold in real contacts. The 25 electron barriers that were calculated at 0.6 eV or less, with 1.5 eV or more for holes, were 0.5 eV too low on average. About a fifth of the library was added after this comparison: most of its magnets, ordered alloys and semimetals, every crystal of over 24 atoms, and those with Pr, Nd or a noble gas. Eleven electron barriers with those metals, seven of them Cr's, were then 0.77 eV off, or 0.43 without Cr on BN, which was 2.2 eV too low. Three more were stopped unfinished.", "properties": {"electron barrier": {"bar": "missed, with an error in a change of substrate of 0.63 eV, against a bar of 0.40 and 1.31 for predicting no change", "least_change_taken_as_resolved": "0.65 eV"}, "hole barrier": {"bar": "missed, with an error in a change of substrate of 0.80 eV, against a bar of 0.40 and 1.71 for predicting no change", "least_change_taken_as_resolved": "0.8 eV"}}, "failed": {"a barrier's change between two metals on one substrate": "an error of 0.44 eV, against a bar of 0.40 and 0.38 for predicting no change", "work of separation": "an error in a change of 1.04 J/m², against a bar of 0.45 and 0.54 for predicting no change"}}, "known_limit": "Against measurements of liquid metals on crystals with a gap, this method's works of separation did worse than predicting no change. They are those of ideal, clean faces, and can be many times the measured ones, above all on diamond, SiC and nitrides. Where our DFT code holds a lanthanide's 4f shell in the core, it uses pslibrary's PAW files with an added f projector. That projector was set by agreement with VASP, so a repeat in VASP isn't wholly independent.", "warnings": ["The 4f electrons of Tb are held in the core, as for a trivalent atom, by pslibrary's PAW files with an added f projector that was set by agreement with VASP.", "Nothing tests how far the two crystals would react in time, or whether this interface could be grown. Other faces, endings or oxygen contents can give very different values."], "caution": "Some of these results are doubtful; see the notes after them.", "substrate": {"formula": "TbPO4", "space_group": "I4_1/amd", "lattice_lengths_A": [6.882, 6.882, 6.04], "face": "(100)", "cells_in_the_ending": 1, "outer_planes_before_relaxing": "O₂, Tb₂P₂O₄ at 1.2 Å, O₂ at 2.4 Å", "on_the_relaxed_bare_face": "each element's outermost atom lies at a depth of 0.0 Å for O, 1.1 Å for P and 1.2 Å for Tb", "hse06_gap_eV": 7.91, "r2scan_rvv10_gap_without_spin_orbit_coupling_eV": 6.7, "spin_orbit_coupling_included": true, "bare_ionisation_energy_eV": 8.78, "bare_electron_affinity_eV": 0.87}, "film": {"formula": "NbAu2", "space_group": "P6/mmm", "lattice_lengths_A": [4.65, 4.65, 2.733], "face": "(10-10)", "cells_in_the_ending": 1, "outer_planes_before_relaxing": "Nb, Au at 1.3 Å, Au at 2.7 Å", "on_the_relaxed_bare_face": "each element's outermost atom lies at a depth of 0.0 Å for Au and 0.8 Å for Nb", "note": "The lattice lengths are the unstrained crystal's, and the bare levels the strained film's.", "bare_work_function_eV": 4.78}, "fit": "7 cells of NbAu₂(10-10) on 2 of TbPO₄(100), with [1-21-6] along [010], in 83.1 Å² and 207 atoms; the film is strained by −2.2% and −4.5% in the plane and +3.1% along its normal", "values": {"electron_barrier_eV": 3.37, "hole_barrier_eV": 4.54, "work_of_separation_J_per_m2": 1.55, "shortest_distance_across_A": 2.14, "interface_dipole_eV": 0.54}, "standard_errors": {}, "definitions": {"electron_barrier_eV": "The substrate's conduction edge less the Fermi level.", "hole_barrier_eV": "The Fermi level less the substrate's valence edge.", "work_of_separation_J_per_m2": "The energy to part the interface into two relaxed slabs, with the film still strained.", "shortest_distance_across_A": "The shortest distance between an atom of the substrate and one of the film.", "interface_dipole_eV": "How far joining raises the film's levels against the substrate's, from where a common vacuum level puts them."}, "search": ["the learned potential PET-MAD, with D3's dispersion, relaxed 30 placings of 3 pairs of endings, and has a work of separation of 1.75 J/m² for this one", "TbPO₄ ends, before relaxing and in one cell of its face, in O₂, Tb₂P₂O₄ at 1.2 Å, O₂ at 2.4 Å", "NbAu₂ ends, before relaxing and in one cell of its face, in Nb, Au at 1.3 Å, Au at 2.7 Å", "the potential has no spin, and was given Y in place of Tb"], "other_endings": ["in the same DFT with NbAu₂ ending in Au, Nb at 1.3 Å, Au at 2.7 Å, which ranks 0.61 J/m² behind: electron barrier 4.14 eV, hole barrier 3.77 eV, dipole +0.12 eV and work of separation 0.59 J/m², with a bare work function of 5.12 eV for NbAu₂ and Au–O nearest across (its joined cell's furthest atom, of Au, moved 0.87 Å; less sure, for a rearranged bare slab)", "in the same DFT with NbAu₂ ending in Au, Au at 1.3 Å, Nb at 2.7 Å, which ranks 0.86 J/m² behind: electron barrier 3.28 eV, hole barrier 4.62 eV, dipole −0.09 eV and work of separation 0.66 J/m², with a bare work function of 4.06 eV for NbAu₂ and Au–O nearest across (its joined cell's furthest atom, of Au, moved 1.34 Å; less sure, for a rearranged joined cell and a rearranged bare slab)"], "bonding": "shortest distance across 2.14 Å (Nb–O, the film's atom first); contacts within 1.17 times their covalent radii and 0.7 Å of both atoms' shortest: Nb–O 7.2 per nm² at 2.14–2.48 Å, Au–Tb 4.8 per nm² at 2.92–3.49 Å, Nb–Tb 2.4 per nm² at 3.95 Å", "structure": {"cell_A": [[0.0, 6.882, 0.0], [-12.08, 0.0, 0.0], [0.0, 0.0, 46.08]], "symbols": "O O Tb Tb P P O O O O O O O O Tb Tb P P O O O O O O O O Tb Tb P P O O O O O O O O Tb Tb P P O O O O O O O O Tb Tb P P O O O O O O O O Tb Tb P P O O O O O O O O Tb Tb P P O O O O O O O O Tb Tb P P O O O O O O O O Tb Tb P P O O O O O O O O Tb Tb P P O O O O O O O O Tb Tb P P O O O O O O O O Tb Tb P P O O O O O O Au Au Nb Au Au Nb Au Au Nb Au Au Nb Au Au Nb Au Au Nb Au Au Nb Au Au Nb Au Au Nb Au Au Nb Au Au Nb Au Au Nb Au Au Nb Au Au Nb Au Au Nb Au Au Nb Au Au Nb Au Au Nb Au Au Nb Au Au Nb Au Au Nb", "substrate_atoms": 144, "positions_from_the_learned_potential_A": [[-0.99, 3.44, 6.9], [-0.52, 6.88, 6.89], [-4.63, 6.88, 8.13], [-2.92, 3.44, 8.14], [-6.02, 3.44, 8.01], [-1.53, 6.88, 8.02], [-5.01, 2.25, 8.0], [-2.54, 1.19, 8.0], [-5.02, 4.63, 8.0], [-2.54, 5.69, 8.0], [-0.64, 6.88, 9.3], [-0.87, 3.44, 9.3], [-4.0, 6.88, 10.31], [-3.55, 3.44, 10.31], [-1.49, 3.44, 11.51], [-6.06, 0.0, 11.51], [-3.03, 6.88, 11.51], [-4.52, 3.44, 11.51], [-2.07, 5.68, 11.52], [-5.48, 4.65, 11.52], [-2.07, 1.21, 11.52], [-5.48, 2.23, 11.52], [-3.57, 3.44, 12.72], [-3.98, 6.88, 12.72], [-0.96, 3.44, 13.75], [-0.55, 0.0, 13.75], [-4.53, 0.0, 14.96], [-3.02, 3.44, 14.96], [-6.04, 3.44, 14.96], [-1.51, 0.0, 14.96], [-5.08, 2.24, 14.96], [-2.47, 1.2, 14.96], [-5.08, 4.65, 14.96], [-2.47, 5.68, 14.96], [-0.55, 0.0, 16.16], [-0.96, 3.44, 16.16], [-3.98, 0.0, 17.19], [-3.57, 3.44, 17.19], [-1.51, 3.44, 18.4], [-6.04, 0.0, 18.4], [-3.02, 0.0, 18.4], [-4.53, 3.44, 18.4], [-2.06, 5.68, 18.4], [-5.49, 4.65, 18.4], [-2.06, 1.2, 18.4], [-5.49, 2.24, 18.4], [-3.57, 3.44, 19.6], [-3.98, 6.88, 19.6], [-0.96, 3.44, 20.64], [-0.55, 0.0, 20.64], [-4.53, 0.01, 21.79], [-3.02, 3.44, 21.79], [-6.04, 3.43, 21.84], [-1.51, 0.02, 21.84], [-5.07, 2.23, 21.82], [-2.48, 1.21, 21.82], [-5.09, 4.64, 21.89], [-2.46, 5.69, 21.89], [-0.55, 0.08, 23.04], [-1.01, 3.4, 23.04], [-3.97, 0.2, 24.1], [-3.58, 3.25, 24.1], [-1.55, 3.5, 25.29], [-6.0, 6.84, 25.29], [-2.97, 0.02, 25.24], [-4.58, 3.44, 25.24], [-2.04, 5.71, 25.01], [-5.51, 4.62, 25.02], [-2.02, 1.22, 25.49], [-5.53, 2.23, 25.51], [-3.65, 3.66, 26.47], [-3.89, 6.68, 26.47], [-7.03, 3.44, 6.9], [-6.56, 6.88, 6.89], [-10.67, 6.88, 8.13], [-8.96, 3.44, 8.14], [-12.06, 3.44, 8.01], [-7.57, 6.88, 8.02], [-11.05, 2.25, 8.0], [-8.58, 1.19, 8.0], [-11.06, 4.63, 8.0], [-8.58, 5.69, 8.0], [-6.68, 6.88, 9.3], [-6.91, 3.44, 9.3], [-10.04, 6.88, 10.31], [-9.59, 3.44, 10.31], [-7.53, 3.44, 11.51], [-0.02, 0.0, 11.51], [-9.07, 6.88, 11.51], [-10.56, 3.44, 11.51], [-8.11, 5.68, 11.52], [-11.52, 4.65, 11.52], [-8.11, 1.21, 11.52], [-11.52, 2.23, 11.52], [-9.61, 3.44, 12.72], [-10.02, 6.88, 12.72], [-7.0, 3.44, 13.75], [-6.59, 0.0, 13.75], [-10.57, 0.0, 14.96], [-9.06, 3.44, 14.96], [0.0, 3.44, 14.96], [-7.55, 0.0, 14.96], [-11.12, 2.24, 14.96], [-8.51, 1.2, 14.96], [-11.12, 4.65, 14.96], [-8.51, 5.68, 14.96], [-6.59, 0.0, 16.16], [-7.0, 3.44, 16.16], [-10.02, 0.0, 17.19], [-9.61, 3.44, 17.19], [-7.55, 3.44, 18.4], [0.0, 0.0, 18.4], [-9.06, 0.0, 18.4], [-10.57, 3.44, 18.4], [-8.1, 5.68, 18.4], [-11.53, 4.65, 18.4], [-8.1, 1.2, 18.4], [-11.53, 2.24, 18.4], [-9.61, 3.44, 19.6], [-10.02, 6.88, 19.6], [-7.0, 3.44, 20.64], [-6.59, 0.0, 20.64], [-10.58, 0.0, 21.79], [-9.05, 3.44, 21.79], [-0.01, 3.44, 21.85], [-7.54, 0.01, 21.85], [-11.12, 2.24, 21.86], [-8.51, 1.2, 21.86], [-11.13, 4.65, 21.88], [-8.5, 5.68, 21.89], [-6.54, 0.04, 23.04], [-7.0, 3.37, 23.04], [-10.06, 0.06, 24.09], [-9.57, 3.4, 24.08], [-7.59, 3.44, 25.26], [-12.05, 0.02, 25.26], [-8.95, 6.86, 25.13], [-10.67, 3.48, 25.14], [-8.03, 5.66, 24.95], [-11.59, 4.68, 24.95], [-8.03, 1.2, 25.14], [-11.6, 2.26, 25.15], [-9.94, 3.56, 26.51], [-9.67, 6.79, 26.52], [-2.03, 0.27, 39.19], [-3.76, 1.73, 37.74], [-1.18, 1.24, 36.41], [-3.76, 1.73, 35.02], [-5.49, 3.21, 33.64], [-2.92, 2.7, 32.27], [-1.87, 0.13, 30.88], [-3.76, 1.73, 29.57], [-1.18, 1.33, 28.39], [-0.3, 2.23, 39.19], [-2.04, 3.7, 37.74], [-11.53, 3.21, 36.41], [-2.03, 3.7, 35.02], [-3.76, 5.17, 33.64], [-1.18, 4.67, 32.36], [-0.28, 2.23, 30.96], [-1.86, 3.87, 29.45], [-11.38, 3.0, 28.34], [-3.75, 5.18, 39.19], [-5.49, 6.65, 37.74], [-2.9, 6.16, 36.41], [-5.48, 6.65, 35.02], [-7.21, 1.24, 33.64], [-4.62, 0.76, 32.27], [-3.76, 5.17, 30.94], [-5.67, 6.47, 29.45], [-3.05, 6.29, 28.38], [-7.2, 1.25, 39.19], [-8.94, 2.72, 37.74], [-6.35, 2.22, 36.41], [-8.93, 2.72, 35.02], [-10.66, 4.19, 33.64], [-8.09, 3.68, 32.38], [-7.24, 1.23, 30.95], [-8.78, 3.0, 29.56], [-6.35, 2.12, 28.38], [-5.48, 3.22, 39.19], [-7.21, 4.68, 37.74], [-4.63, 4.19, 36.41], [-7.21, 4.68, 35.02], [-8.94, 6.16, 33.64], [-6.34, 5.67, 32.36], [-5.66, 3.33, 30.88], [-7.09, 4.76, 27.85], [-4.48, 4.06, 28.38], [-8.93, 6.17, 39.19], [-10.66, 0.75, 37.74], [-8.08, 0.26, 36.41], [-10.66, 0.75, 35.02], [-0.31, 2.22, 33.64], [-9.81, 1.73, 32.27], [-8.72, 5.94, 30.78], [-10.82, 0.46, 29.57], [-8.23, 0.46, 28.34], [-10.66, 4.2, 39.19], [-0.31, 5.66, 37.74], [-9.8, 5.17, 36.41], [-0.31, 5.67, 35.02], [-2.03, 0.26, 33.64], [-11.52, 6.66, 32.38], [-10.88, 4.4, 30.78], [-0.44, 5.58, 27.84], [-9.81, 5.17, 28.16]], "relaxed_positions_A": [[-0.99, 3.44, 6.9], [-0.52, 6.88, 6.89], [-4.63, 6.88, 8.13], [-2.92, 3.44, 8.14], [-6.02, 3.44, 8.01], [-1.53, 6.88, 8.02], [-5.01, 2.25, 8.0], [-2.54, 1.19, 8.0], [-5.02, 4.63, 8.0], [-2.54, 5.69, 8.0], [-0.64, 6.88, 9.3], [-0.87, 3.44, 9.3], [-4.0, 6.88, 10.31], [-3.55, 3.44, 10.31], [-1.49, 3.44, 11.51], [-6.06, 0.0, 11.51], [-3.03, 6.88, 11.51], [-4.52, 3.44, 11.51], [-2.07, 5.68, 11.52], [-5.48, 4.65, 11.52], [-2.07, 1.21, 11.52], [-5.48, 2.23, 11.52], [-3.57, 3.44, 12.72], [-3.98, 6.88, 12.72], [-0.96, 3.44, 13.75], [-0.55, 0.0, 13.75], [-4.53, 0.0, 14.96], [-3.02, 3.44, 14.96], [-6.04, 3.44, 14.96], [-1.51, 0.0, 14.96], [-5.08, 2.24, 14.96], [-2.47, 1.2, 14.96], [-5.08, 4.65, 14.96], [-2.47, 5.68, 14.96], [-0.55, 0.0, 16.16], [-0.96, 3.44, 16.16], [-3.98, 0.0, 17.19], [-3.57, 3.44, 17.19], [-1.51, 3.44, 18.4], [-6.04, 0.0, 18.4], [-3.02, 0.0, 18.4], [-4.53, 3.44, 18.4], [-2.06, 5.68, 18.4], [-5.49, 4.65, 18.4], [-2.06, 1.2, 18.4], [-5.49, 2.24, 18.4], [-3.57, 3.44, 19.6], [-3.98, 6.88, 19.6], [-0.96, 3.44, 20.64], [-0.55, 0.0, 20.64], [-4.53, 0.0, 21.83], [-3.02, 3.44, 21.83], [-6.05, 3.43, 21.86], [-1.5, 0.01, 21.85], [-5.07, 2.23, 21.83], [-2.48, 1.21, 21.83], [-5.09, 4.64, 21.87], [-2.46, 5.68, 21.87], [-0.54, 0.05, 23.05], [-0.99, 3.41, 23.05], [-4.01, 0.1, 24.09], [-3.54, 3.34, 24.09], [-1.54, 3.49, 25.33], [-6.01, 6.83, 25.33], [-2.97, -0.0, 25.2], [-4.58, 3.44, 25.21], [-2.02, 5.69, 25.03], [-5.53, 4.63, 25.03], [-2.05, 1.22, 25.32], [-5.5, 2.22, 25.33], [-3.71, 3.62, 26.48], [-3.84, 6.71, 26.48], [-7.03, 3.44, 6.9], [-6.56, 6.88, 6.89], [-10.67, 6.88, 8.13], [-8.96, 3.44, 8.14], [-12.06, 3.44, 8.01], [-7.57, 6.88, 8.02], [-11.05, 2.25, 8.0], [-8.58, 1.19, 8.0], [-11.06, 4.63, 8.0], [-8.58, 5.69, 8.0], [-6.68, 6.88, 9.3], [-6.91, 3.44, 9.3], [-10.04, 6.88, 10.31], [-9.59, 3.44, 10.31], [-7.53, 3.44, 11.51], [-0.02, 0.0, 11.51], [-9.07, 6.88, 11.51], [-10.56, 3.44, 11.51], [-8.11, 5.68, 11.52], [-11.52, 4.65, 11.52], [-8.11, 1.21, 11.52], [-11.52, 2.23, 11.52], [-9.61, 3.44, 12.72], [-10.02, 6.88, 12.72], [-7.0, 3.44, 13.75], [-6.59, 0.0, 13.75], [-10.57, 0.0, 14.96], [-9.06, 3.44, 14.96], [0.0, 3.44, 14.96], [-7.55, 0.0, 14.96], [-11.12, 2.24, 14.96], [-8.51, 1.2, 14.96], [-11.12, 4.65, 14.96], [-8.51, 5.68, 14.96], [-6.59, 0.0, 16.16], [-7.0, 3.44, 16.16], [-10.02, 0.0, 17.19], [-9.61, 3.44, 17.19], [-7.55, 3.44, 18.4], [0.0, 0.0, 18.4], [-9.06, 0.0, 18.4], [-10.57, 3.44, 18.4], [-8.1, 5.68, 18.4], [-11.53, 4.65, 18.4], [-8.1, 1.2, 18.4], [-11.53, 2.24, 18.4], [-9.61, 3.44, 19.6], [-10.02, 6.88, 19.6], [-7.0, 3.44, 20.64], [-6.59, 0.0, 20.64], [-10.58, 0.0, 21.84], [-9.05, 3.44, 21.84], [-0.01, 3.44, 21.86], [-7.54, 0.01, 21.86], [-11.12, 2.24, 21.85], [-8.51, 1.2, 21.85], [-11.13, 4.64, 21.88], [-8.5, 5.68, 21.88], [-6.56, 0.03, 23.05], [-7.01, 3.39, 23.05], [-10.07, 0.05, 24.12], [-9.56, 3.4, 24.12], [-7.59, 3.42, 25.35], [-12.04, 0.02, 25.34], [-8.97, 6.84, 25.19], [-10.66, 3.48, 25.19], [-8.04, 5.64, 24.99], [-11.59, 4.68, 24.99], [-8.05, 1.18, 25.19], [-11.58, 2.26, 25.19], [-9.93, 3.57, 26.56], [-9.7, 6.76, 26.56], [-2.04, 0.26, 39.34], [-3.77, 1.73, 37.9], [-1.19, 1.24, 36.56], [-3.77, 1.73, 35.17], [-5.5, 3.2, 33.79], [-2.9, 2.71, 32.4], [-1.93, 0.15, 31.05], [-3.77, 1.73, 29.74], [-1.2, 1.33, 28.62], [-0.32, 2.23, 39.34], [-2.05, 3.7, 37.9], [-11.54, 3.2, 36.56], [-2.05, 3.7, 35.17], [-3.77, 5.17, 33.79], [-1.17, 4.68, 32.43], [-0.29, 2.22, 31.1], [-1.85, 3.91, 29.6], [-11.44, 3.08, 28.46], [-3.77, 5.18, 39.34], [-5.5, 6.64, 37.9], [-2.91, 6.15, 36.56], [-5.5, 6.65, 35.17], [-7.23, 1.24, 33.79], [-4.64, 0.75, 32.41], [-3.77, 5.17, 31.08], [-5.7, 6.43, 29.6], [-3.1, 6.32, 28.45], [-7.22, 1.25, 39.34], [-8.95, 2.71, 37.9], [-6.37, 2.22, 36.56], [-8.95, 2.71, 35.17], [-10.68, 4.19, 33.79], [-8.1, 3.7, 32.44], [-7.26, 1.23, 31.1], [-8.82, 2.92, 29.62], [-6.35, 2.12, 28.62], [-5.49, 3.21, 39.34], [-7.23, 4.68, 37.9], [-4.64, 4.19, 36.56], [-7.22, 4.68, 35.17], [-8.95, 6.15, 33.79], [-6.38, 5.66, 32.43], [-5.62, 3.3, 31.05], [-7.07, 4.74, 27.9], [-4.45, 4.02, 28.45], [-8.94, 6.16, 39.34], [-10.68, 0.75, 37.9], [-8.09, 0.25, 36.56], [-10.67, 0.75, 35.17], [-0.32, 2.22, 33.79], [-9.81, 1.73, 32.38], [-8.84, 6.03, 30.97], [-10.8, 0.54, 29.62], [-8.18, 0.38, 28.46], [-10.67, 4.2, 39.34], [-0.32, 5.66, 37.9], [-9.82, 5.17, 36.56], [-0.32, 5.66, 35.17], [-2.05, 0.25, 33.79], [-11.52, 6.63, 32.44], [-10.79, 4.31, 30.97], [-0.48, 5.6, 27.91], [-9.81, 5.17, 28.32]], "largest_force_eV_per_A": 0.115}, "notes_on_the_results": {"warnings": ["The joined cell has rearranged, moving an atom of Au in NbAu₂ by 1.8 Å, and another search could end elsewhere.", "Alone, the slab of NbAu₂ has rearranged, moving an atom of Au by 2.0 Å, much as in the joined cell. Its bare levels are that slab's, and the work is measured against it."]}, "run_times": ["structure search with the learned potential PET-MAD and D3 (207 atoms): 578 s on 16 vCPUs (AMD EPYC).", "r²SCAN+rVV10 potentials and edges of a bulk crystal in our DFT code (12 atoms): 5 s on 16 vCPUs (AMD EPYC).", "HSE06 band edges of a bulk crystal in our DFT code (12 atoms): 36 s on 16 vCPUs (AMD EPYC).", "r²SCAN+rVV10 relaxation of a slab in our DFT code, 7 runs (63 to 207 atoms): 46 to 1,382 s each on 16 vCPUs (AMD EPYC, Intel Xeon).", "r²SCAN+rVV10 single point of a slab in our DFT code, 3 runs (207 atoms): 591 to 828 s each on 60 vCPUs (Intel Xeon).", "r²SCAN+rVV10 single point of a slab in our DFT code, 4 runs (63 to 144 atoms): 134 to 243 s each on 16 vCPUs (AMD EPYC, Intel Xeon)."]}